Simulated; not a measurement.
{"series": "Crystals of B and N", "what_changes": "the composition, and with it the structure", "about": "These values are gathered from the members' own records, and the series may have further members that aren't given here. A pair of members is compared in the methods that have both. The methods disagree on it if two put it in opposite orders, each by more than any stated margin, and it's otherwise too close to tell if one is within that margin. Signs are counted likewise. A percentage is null where the mean size is within the margin. Agreement between methods doesn't show that they're right.", "quantities": [{"quantity": "the static energy of formation from the elements, in eV an atom", "methods_and_checks": ["Plane-wave PAW DFT, with no Hubbard U or spin–orbit coupling. rev-vdW-DF2 made the structures, and the other functionals are single points on those. Each energy had a search for lower electronic states, and is extrapolated to no smearing. optB88-vdW is close kin to rev-vdW-DF2, so their agreement shows little, and RPBE has no dispersion, which leaves layered and molecular crystals strained or unbound. N is counted from the free molecule. B is counted from α-boron. This sort of solid hasn't been checked against measurements here."], "members": [{"member": "B13N2 in R-3m (166)", "rev-vdW-DF2": -0.231, "r²SCAN+rVV10": -0.24, "optB88-vdW": -0.241, "RPBE": -0.155}, {"member": "BN in P-6m2 (187)", "rev-vdW-DF2": -1.33, "r²SCAN+rVV10": -1.403, "optB88-vdW": -1.383, "RPBE": -1.113}], "agreement": {"margin": 0.01, "all methods": {"on_each_member's_sign": {"agree": 2, "disagree": 0}, "on_each_pair's_order": {"agree": 1, "disagree": 0}}, "r²SCAN+rVV10 against rev-vdW-DF2": {"on_each_member's_sign": {"agree": 2, "disagree": 0}, "on_each_pair's_order": {"agree": 1, "disagree": 0}, "mean_difference": -0.041, "mean_absolute_difference_as_percent_of_the_mean_size": 5.3, "mean_absolute_difference_in_changes_between_members_as_percent_of_their_mean_size": 5.8}, "optB88-vdW against rev-vdW-DF2": {"on_each_member's_sign": {"agree": 2, "disagree": 0}, "on_each_pair's_order": {"agree": 1, "disagree": 0}, "mean_difference": -0.0315, "mean_absolute_difference_as_percent_of_the_mean_size": 4.0, "mean_absolute_difference_in_changes_between_members_as_percent_of_their_mean_size": 3.9}, "RPBE against rev-vdW-DF2": {"on_each_member's_sign": {"agree": 2, "disagree": 0}, "on_each_pair's_order": {"agree": 1, "disagree": 0}, "mean_difference": 0.147, "mean_absolute_difference_as_percent_of_the_mean_size": 18.8, "mean_absolute_difference_in_changes_between_members_as_percent_of_their_mean_size": 12.8}}}]}